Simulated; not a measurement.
{"formula": "Ba6Zn5", "space_group": "Immm", "property": "magnetic ground state among collinear orders", "method": {"name": "r²SCAN", "program": "dft", "known_error": "On metals with no moment on V to Ni or in an f shell in our tests, it told rightly whether a magnet has a net moment or is an antiferromagnet in 4 of 7, gave moments to 7 of 18 that have no magnetic order, and made weak magnets' moments several times too large. Its competing phases and elements may have used any of our builds. Put on one zero, their energies agreed within 0.13 meV per atom in nine of ten, but about one magnetic run in fifty ended in another state."}, "notes": ["The moments are spins alone, and a site's is that within a sphere whose radius is about 0.4 of its atom's shortest bond.", "A label such as Zn1 counts that element's sites, in the structure's order.", "The polarisation is averaged over about 0.1 eV."], "caution": "Some of these results are doubtful; see the notes after them.", "values": {"magnetic_order": "ferromagnetic", "kind_of_order_is_decided_in_this_method": false, "net_moment_μB_per_formula_unit": 0.47, "magnetisation_T": 0.013, "site_moments_μB": {"Zn1": 0.1, "Zn3": 0.03}, "spin_polarisation_at_fermi_level_percent": 4, "list_of_orders": [{"order": "parallel spins", "energy_meV_per_magnetic_atom": 0}, {"order": "no moments", "energy_meV_per_magnetic_atom": 1.9}]}, "structure": {"cell": {"a": 5.784, "b": 8.158, "c": 17.288}, "sites": [["Ba", "4g", 0, 0.2438, 0], ["Ba", "8l", 0, 0.2534, 0.3318], ["Zn", "2b", 0, 0.5, 0.5], ["Zn", "4i", 0, 0, 0.1664], ["Zn", "4j", 0.5, 0, 0.3294]], "relaxed_in": "r²SCAN", "starting_structure": "a guess, made by putting other elements into a known structure and scaling its cell"}, "ground_state": {"method": "r²SCAN", "program": "dft", "energy_above_hull_meV_per_atom": 41}, "notes_on_the_results": {"notes": ["By their coarse meshes of k-points, the list's energies can be several meV off.", "The magnetic order is undecided, since no order with opposed spins was tried. The values are for parallel spins. DFT often gives a metal weak moments that the real one lacks, so this one's may not be real.", "This is the lowest state found from two collinear starts. The list's distances and energies, per magnetic atom, are from rougher runs with fewer k-points, on the structure relaxed from parallel spins. With the two compared states relaxed and with the full k-points, the best other state lies 8.4 meV per magnetic atom higher. Most of the moment lies outside the spheres of the atoms that count as magnetic, so these energies aren't couplings between those atoms' spins. The atoms that count as magnetic here are 1/5 of the Zn."]}}